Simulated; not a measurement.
{"film": "amorphous In–Ga oxide (In:Ga = 1:2)", "defect": "an added H₂ molecule", "series": "H₂ molecules in amorphous In–Ga oxide (In:Ga = 1:2), from site to site", "method": "Plane-wave PAW DFT in our DFT code, at the one k-point (¼, ¼, ¼) and at the film's own fixed lattice. r²SCAN found the structures, with the middle of a smooth cutoff at 330 eV in the searches and then at 540 eV. HSE06, DD-PBE0 and HISS are single points at those structures, at 510 eV. DD-PBE0 has 1/ε∞ = 0.284 of exact exchange, by the film's calculated ε∞, and HISS is a double range-separated hybrid. An even number of electrons was relaxed without spin, and then tested for a lower magnetic state in r²SCAN, but in the hybrids only at saddles with a narrow gap. \"HSE06, relaxed\" is no single point, but has each structure converged again in HSE06. At each charge DFT relaxed starting structures about the site, and for a full shell that stayed there a learned potential proposed more. The lowest form at the site was taken, which needn't be the lowest in the cell. Where hops were searched, it then settled, step by step, into any lower minimum that it reaches with its electrons kept, either over less than 0.2 eV or, if that minimum is no hop away, by a way no higher than its lowest hop. Values are for the settled form unless they say otherwise. Only intact H₂ was searched, and a split pair may lie lower. Its turning is treated as a harmonic vibration, which is crude in a wide void. A hop moves an O or H by over 1.5 Å to another site, or changes what an H is bonded to. It keeps any trapped electrons at every minimum and saddle on its way, and in r²SCAN has a barrier back of at least 0.15 eV. Its barrier is r²SCAN's highest saddle over the start, with no zero-point energy or correction for images. Where it has several, those within 0.1 eV of that one were tested too, and some lower ones, as where its prefactor is large. Its rate adds the waiting time over any of them that lengthens the wait by a quarter or more in some method. An untested one may still be the slowest. A rate is along that one way, and counts no time in any minimum but the start. A hop's end may fall further. A single hop may be undone, so these aren't the activation energies of diffusion. Climbing-image nudged elastic bands (NEBs) ran towards the likeliest neighbouring minima. A saddle was sought at each hump, and any that converged was relaxed down both sides, until saddles, or NEBs with no hump, joined the two ends, or a few rounds had run. The lowest hops found are given, with each sort of end in turn. Rates are from harmonic transition-state theory with quantum modes and no thermal expansion, times Skodje and Truhlar's tunnelling factor for a parabolic barrier. A prefactor is one saddle's rate divided by exp(−barrier/kT), so it includes the zero-point energy, which the barrier leaves out. Every method's rate has r²SCAN's prefactor, in which any other mode within 15 cm⁻¹ of zero counts as 15. The modes are the whole cell's, at the lower cutoff. Structures and charges are r²SCAN's. In, Ga and Zn count as bonded to O within 2.65, 2.35 and 2.5 Å, and to H within 2.45, 2.2 and 2.25. A bond to O is broken or made if it passes that by 0.15 Å on both sides. Coordinates are in Å from the O, the vacant site, the H or the middle of two H.", "film's_making": "The film is modelled by 8 cubic, periodic and stoichiometric cells of 180 atoms, with no surface and no hydrogen of their own. A learned potential cooled each from a melt, at 10 K/ps from 1,900 to 700 K, at no pressure. r²SCAN relaxed the cells to zero pressure, though a cube keeps a shear stress of about 1 GPa, and aged them: it put a vacancy (neutral, and +2) or a proton at each O, or a hydride beside each metal atom, relaxed, undid that and relaxed again, and kept any form that was over 0.04 eV lower with no O–O or metal–metal bond. A wider search can still find lower ones. A sputtered or ALD film isn't made so, and its structure may differ.", "known_errors": "At 34 sites r²SCAN's search was repeated with twice the effort and another seed. Of their 50 lowest barriers, 37 stayed within 0.05 eV. The rest moved by a median of 24%, and three several-fold, mostly as the defect began in another form. At the full cutoff and with opposite finite differences, 12 hops' r²SCAN prefactors moved by 0.08 of a decade (root mean square; 20%), but the harmonic approximation itself wasn't tested. Converged again in cells eight times as large, in r²SCAN at the lower cutoff, 61 barriers moved by 0.10 eV (root mean square; 12% of their mean), and most where the defect rearranges the film widely. Nine more had saddles whose filled level lay over r²SCAN's conduction edge or within 0.3 eV of it, and at least four of those ionised. Even with their electrons kept at the defect, the nine fell by 25% on average (17% in HSE06 at those structures), and two by over 75%. At the same structures, 31 r²SCAN barriers differed in VASP by 0.05 eV (root mean square; 6%). Against the RPA at the same structures, 36 barriers of defects with H were on average 12% lower in r²SCAN, and 7 to 8% in HSE06 and DD-PBE0, while HISS's scattered by 12%. For 24 of bare vacancies, the root mean square difference was 5% in HSE06 and DD-PBE0, 10% in r²SCAN and 14% in HISS.", "lab_check": "We found no measured barrier or rate that is known to be this defect's, so these values are unchecked. Models of films' anneals and transistors' drift that were built on like calculations have missed their tests against measurements.", "cell": {"atoms": "In24 Ga48 O108", "side_Å": 13.02, "film's_density_g/cm³": 5.82}, "site": "cell 1, site 105, an O that was chosen beside its cell's widest void, but its defect then led to a lower form of the cell, in which it needn't be a typical one", "charges": [{"charge": "0", "start": {"hydrogen_is": "H₂", "hydrogen": [{"nearest_O_Å": 2.629, "other_H_Å": 0.75, "Bader_charge_e": -0.04}, {"nearest_O_Å": 2.316, "other_H_Å": 0.75, "Bader_charge_e": 0.04}]}, "search": "33 relaxations at neighbouring places, 26 NEBs and 34 saddles", "hops": [{"hop": "from H₂ to one H on metal and a hydroxyl", "saddles_on_the_way": 1, "H_moves_Å": [0.44, 1.21], "film's_change": {"furthest_move": "Ga by 0.70 Å", "move_over_0.5_Å": "2 Ga and 1 O", "bonds_broken": "4 Ga–O", "bonds_made": "1 In–O and 1 Ga–O"}, "saddle": {"its_unstable_mode_moves_most": "H", "hydrogen": [{"nearest_O_Å": 2.309, "its_metals": "Ga at 1.85 Å (5 O)", "other_H_Å": 0.888, "Bader_charge_e": -0.36}, {"nearest_O_Å": 1.422, "next_O_Å": 2.51, "between_those_O_Å": 2.91, "nearest_O's_metals": "Ga at 1.82 Å (4 O), In at 2.15 Å (5 O)", "other_H_Å": 0.888, "Bader_charge_e": 0.35}], "atoms_within_3.5_Å_of_the_moving_H_xyz": "H 0.00 0.00 0.00; H -0.78 -0.22 0.35; O 1.23 0.38 -0.60; Ga -0.46 -1.75 1.35; O 1.20 -0.88 2.02; O 0.75 -2.47 -0.03; Ga 1.11 -0.02 -2.37; In 1.53 2.47 -0.23; Ga 2.39 -1.77 0.63; O -2.09 1.96 -1.10; O -0.73 2.72 1.40; O -0.60 0.22 -3.10; O -1.74 -2.85 0.38; Ga -2.40 0.52 -2.40", "imaginary_wavenumber_cm⁻¹": 472}, "end": {"hydrogen_is": "one H on metal and a hydroxyl", "hydrogen": [{"nearest_O_Å": 2.532, "its_metals": "Ga at 1.59 Å (4 O)", "other_H_Å": 1.552, "Bader_charge_e": -0.46}, {"nearest_O_Å": 0.987, "next_O_Å": 2.56, "between_those_O_Å": 3.01, "nearest_O's_metals": "Ga at 1.86 Å (4 O), In at 2.26 Å (5 O)", "other_H_Å": 1.552, "Bader_charge_e": 0.59}]}, "end_over_the_start_eV": {"r²SCAN": -0.13, "HSE06": -0.15, "DD-PBE0": -0.15, "HISS": -0.15, "HSE06, relaxed": -0.16}, "barrier_eV": {"r²SCAN": 0.42, "HSE06": 0.49, "DD-PBE0": 0.51, "HISS": 0.59, "HSE06, relaxed": 0.49}, "barrier's_range_across_methods": {"eV": 0.17, "percent_of_their_mean": 34}, "zero-point_change_eV": -0.01, "rates": {"100 °C": {"prefactor_THz": 3.8, "log10_of_the_rate_per_second": {"r²SCAN": 6.9, "HSE06": 6.0, "DD-PBE0": 5.7, "HISS": 4.6, "HSE06, relaxed": 6.0}, "range_in_decades": 2.3, "H's_rate_over_D's": 1.7}, "250 °C": {"prefactor_THz": 2.6, "log10_of_the_rate_per_second": {"r²SCAN": 8.3, "HSE06": 7.7, "DD-PBE0": 7.5, "HISS": 6.7, "HSE06, relaxed": 7.7}, "range_in_decades": 1.6, "H's_rate_over_D's": 1.7}, "400 °C": {"prefactor_THz": 2.0, "log10_of_the_rate_per_second": {"r²SCAN": 9.1, "HSE06": 8.7, "DD-PBE0": 8.5, "HISS": 7.9, "HSE06, relaxed": 8.7}, "range_in_decades": 1.3, "H's_rate_over_D's": 1.7}}}, {"hop": "from H₂ to one H on metal and a hydroxyl", "saddles_on_the_way": 1, "H_moves_Å": [0.37, 1.67], "film's_change": {"furthest_move": "Ga by 0.77 Å", "move_over_0.5_Å": "1 Ga", "bonds_broken": "1 Ga–O"}, "saddle": {"its_unstable_mode_moves_most": "H", "hydrogen": [{"nearest_O_Å": 2.273, "its_metals": "Ga at 1.85 Å (4 O)", "other_H_Å": 0.986, "Bader_charge_e": -0.4}, {"nearest_O_Å": 1.302, "next_O_Å": 2.64, "between_those_O_Å": 2.86, "nearest_O's_metals": "Ga at 1.96 Å (4 O), Ga at 2.06 Å (5 O), In at 2.32 Å (5 O)", "other_H_Å": 0.986, "Bader_charge_e": 0.38}], "atoms_within_3.5_Å_of_the_moving_H_xyz": "H 0.00 0.00 0.00; H 0.27 -0.78 0.54; O -0.62 0.91 -0.69; Ga -1.11 -0.45 -2.16; In -1.51 1.53 1.36; O 0.51 1.92 1.73; Ga 0.71 -2.30 1.51; O -2.34 -1.33 -0.91; Ga 0.12 2.56 -1.45; O 2.89 -0.50 -0.42; O 0.71 -0.65 -2.81; O -2.28 -0.29 1.98; O 1.90 2.14 -1.65; In 2.93 1.59 0.05; Ga 2.43 -0.85 -2.14; Ga -2.96 -1.53 0.79", "imaginary_wavenumber_cm⁻¹": 884}, "end": {"hydrogen_is": "one H on metal and a hydroxyl", "hydrogen": [{"nearest_O_Å": 2.51, "its_metals": "Ga at 1.59 Å (4 O)", "other_H_Å": 1.697, "Bader_charge_e": -0.46}, {"nearest_O_Å": 0.982, "next_O_Å": 2.42, "between_those_O_Å": 2.83, "nearest_O's_metals": "Ga at 1.97 Å (4 O), Ga at 2.19 Å (5 O), In at 2.43 Å (5 O)", "other_H_Å": 1.697, "Bader_charge_e": 0.58}]}, "end_over_the_start_eV": {"r²SCAN": 0.44, "HSE06": 0.38, "DD-PBE0": 0.38, "HISS": 0.39, "HSE06, relaxed": 0.38}, "barrier_eV": {"r²SCAN": 0.91, "HSE06": 0.98, "DD-PBE0": 1.02, "HISS": 1.15, "HSE06, relaxed": 0.98}, "barrier's_range_across_methods": {"eV": 0.25, "percent_of_their_mean": 24}, "zero-point_change_eV": -0.08, "rates": {"100 °C": {"prefactor_THz": 83.0, "log10_of_the_rate_per_second": {"r²SCAN": 1.7, "HSE06": 0.7, "DD-PBE0": 0.1, "HISS": -1.6, "HSE06, relaxed": 0.7}, "range_in_decades": 3.3, "H's_rate_over_D's": 3.4}, "250 °C": {"prefactor_THz": 29.0, "log10_of_the_rate_per_second": {"r²SCAN": 4.7, "HSE06": 4.0, "DD-PBE0": 3.6, "HISS": 2.4, "HSE06, relaxed": 4.0}, "range_in_decades": 2.4, "H's_rate_over_D's": 2.6}, "400 °C": {"prefactor_THz": 16.0, "log10_of_the_rate_per_second": {"r²SCAN": 6.4, "HSE06": 5.9, "DD-PBE0": 5.5, "HISS": 4.6, "HSE06, relaxed": 5.9}, "range_in_decades": 1.8, "H's_rate_over_D's": 2.2}}}, {"hop": "H₂ moves to another place", "saddles_on_the_way": 1, "H_moves_Å": [3.35, 4.59], "film's_change": {"furthest_move": "O by 0.36 Å"}, "saddle": {"its_unstable_mode_moves_most": "H", "hydrogen": [{"nearest_O_Å": 2.12, "other_H_Å": 0.739, "Bader_charge_e": 0.0}, {"nearest_O_Å": 2.005, "other_H_Å": 0.739, "Bader_charge_e": -0.02}], "atoms_within_3.5_Å_of_the_moving_H_xyz": "H 0.00 0.00 0.00; H 0.26 0.22 -0.66; O 0.93 -0.62 1.66; O -1.14 2.03 -0.08; O 1.76 -1.19 -1.29; Ga -1.96 0.92 -1.39; Ga 2.18 -1.38 0.48; O -1.86 -0.93 -1.66; In -0.10 -1.88 -1.94; O -0.34 1.32 -2.36; Ga -0.57 -1.40 2.34; Ga -1.65 1.65 1.62; O -1.82 -0.03 2.33; O -0.82 -2.82 1.19; Ga 0.17 2.92 -1.28; Ga 2.22 0.35 2.68", "imaginary_wavenumber_cm⁻¹": 177}, "end": {"hydrogen_is": "H₂", "hydrogen": [{"nearest_O_Å": 2.033, "other_H_Å": 0.746, "Bader_charge_e": 0.01}, {"nearest_O_Å": 2.121, "other_H_Å": 0.746, "Bader_charge_e": -0.03}]}, "end_over_the_start_eV": {"r²SCAN": 0.73, "HSE06": 0.74, "DD-PBE0": 0.73, "HISS": 0.74, "HSE06, relaxed": 0.72}, "barrier_eV": {"r²SCAN": 0.97, "HSE06": 0.93, "DD-PBE0": 0.91, "HISS": 0.89, "HSE06, relaxed": 0.93}, "barrier's_range_across_methods": {"eV": 0.08, "percent_of_their_mean": 9}, "zero-point_change_eV": 0.06, "rates": {"100 °C": {"prefactor_THz": 0.27, "log10_of_the_rate_per_second": {"r²SCAN": -1.6, "HSE06": -1.1, "DD-PBE0": -0.9, "HISS": -0.5, "HSE06, relaxed": -1.1}, "range_in_decades": 1.1, "H's_rate_over_D's": 1.0}, "250 °C": {"prefactor_THz": 0.39, "log10_of_the_rate_per_second": {"r²SCAN": 2.3, "HSE06": 2.7, "DD-PBE0": 2.8, "HISS": 3.0, "HSE06, relaxed": 2.7}, "range_in_decades": 0.8, "H's_rate_over_D's": 1.1}, "400 °C": {"prefactor_THz": 0.46, "log10_of_the_rate_per_second": {"r²SCAN": 4.4, "HSE06": 4.7, "DD-PBE0": 4.8, "HISS": 5.0, "HSE06, relaxed": 4.7}, "range_in_decades": 0.6, "H's_rate_over_D's": 1.1}}}]}], "note_on_the_runs": "A run of rough relaxations has up to four, with the time of all and the steps of the longest.", "run_times": ["rough r²SCAN relaxations of a search, in our DFT code, 27 runs (182 atoms): 144 to 2,847 s each on 4 vCPUs (AMD EPYC, Intel Xeon).", "rough r²SCAN bands, with their saddles and descents, in our DFT code, 27 runs (182 atoms): 162 to 4,002 s each on 8 vCPUs (AMD EPYC, AMD EPYC 9755, Intel Xeon).", "rough r²SCAN bands, with their saddles and descents, in our DFT code, 45 runs (182 atoms): 250 to 9,572 s each on 4 vCPUs (AMD EPYC, Intel Xeon).", "r²SCAN saddle search and single point, in our DFT code, 3 runs (182 atoms): 15 to 17 s each on one H100.", "single points in HSE06, DD-PBE0, HISS, with the search for lower states, in our DFT code, 6 runs (182 atoms): 39 to 73 s each on one H100.", "HSE06 saddle search and single point, in our DFT code, 3 runs (182 atoms): 29 to 31 s each on one H100.", "r²SCAN relaxation and single point, in our DFT code, 3 runs (182 atoms): 14 to 19 s each on one H100.", "HSE06 relaxation and single point, in our DFT code, 3 runs (182 atoms): 23 to 28 s each on one H100.", "the whole cell's rough r²SCAN force constants, by finite differences, in our DFT code, 4 runs (182 atoms): 200 to 236 s each on one H100."]}